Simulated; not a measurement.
{"property": "nucleation of a metal on a surface: a small cluster, flat against heaped", "metal": "Ta", "atoms": 6, "substrate": "graphene", "series": ["Ta clusters on graphene, by the number of atoms", "Clusters of 6 atoms on graphene, by the metal", "Clusters of 6 Ta atoms, by the substrate"], "slab": "It's one free-standing layer. Its cell has 50 atoms.", "method": "Plane-wave PAW DFT, with a dipole correction, a 4×4 k-mesh and 0.05 eV of Gaussian smearing, from which the energies are extrapolated to none. r²SCAN+rVV10 (cutoff 450 eV) chose the structures. PBEsol (420 eV) and rev-vdW-DF2 (420 eV) relaxed those again wherever they give a value, with no wider search. Each of these has its own lattice constant. In the DFT code each final energy had a search for lower electronic states with collinear spins, which doesn't try every magnetic order. There is no spin–orbit, zero-point or thermal term, and no vibrations were calculated. The free atom is in each method's lowest state, which needn't be the real atom's.", "search": "The learned potentials PET-MAD-S v1.6.0 and PET-OMat-S v1.0.0 (with D3) and a third one relaxed 490 random, grown and altered starts, and any that split or came within 4.3 Å of its periodic image was dropped. r²SCAN+rVV10 at 450 eV on a 2×2 k-mesh shifted off Γ began to relax 22 of their low structures, and went on with 8, of which 4 had the full settings. A potential also chose some of the relaxations' steps, but every structure here ends on DFT's own forces (at most 0.06 eV/Å, or 0.08 in the other relaxed methods).", "definitions": "A cluster is heaped if an atom sits on top of others, or stands over 1.2 Å above one and clearly further from the slab, so an upright one counts. Any other is called flat, and can be tilted, puckered or even three-dimensional. Either may be a saddle. One under which a bond of the slab has parted counts apart, as reacted. Reactions, alloying and defects weren't searched for. But for their difference, the energies are of the lower of flat and heaped, and a positive binding is a gain.", "known_errors": "This method missed our own marks against measurements. In r²SCAN+rVV10, dimers' binding on metals had a median error of 47% (0.09 eV; always guessing the measured median gives 34%), too strong in 6 of 14, with the right sign in 10 of 11 changes over 0.1 eV. Lone atoms' binding, nearly all on metals, had a median error of 26% (0.53 eV; always guessing the measured median gives 15%), too strong in 21 of 26, with the right sign in 48 of 62 changes over 0.1 eV. Whether the flat cluster of six is the lower gave the observed wetting in 50 of 59 pairs, and wrongly said 'wets' in 9 and 'does not wet' in 0, while guessing that metals alone are wetted gets 50. No nitride, silica or passivated face was among these. A search of twice the effort from another seed, on 25 random pairs of this sort, ended over 0.1 eV lower for 8 of 129 structures and as much higher for 1 (by at most 1.2 eV, or 11% of that one's binding against free atoms). It found 6 forms that the first hadn't, and missed 3. With a denser mesh (and a metal one layer thicker) or a wider sheet, the binding per atom of 12 clusters of four against free atoms moved by at most 0.09 eV (2%). Heaped less flat moved by at most 0.11 eV (10% of its mean size), but for one case whose new search missed the lowest heap, by 2.0 eV.", "doubts": ["Some of these results are doubtful; see the notes after them."], "energies_eV": {"heaped less flat, for the whole cluster (positive if flat is lower)": {"r²SCAN+rVV10": -3.07, "PBEsol": -2.91, "rev-vdW-DF2": -2.87}, "binding per atom, against lone adatoms": {"r²SCAN+rVV10": 3.5}, "binding of the last atom, against a lone adatom": {"r²SCAN+rVV10": 4.31}, "energy per atom over the bulk metal": {"r²SCAN+rVV10": 3.05, "PBEsol": 2.9, "rev-vdW-DF2": 2.82}, "binding per atom, against free atoms": {"r²SCAN+rVV10": 5.25, "PBEsol": 6.03, "rev-vdW-DF2": 5.44}, "binding against two clusters, of 4 and 2 atoms": {"r²SCAN+rVV10": 6.16, "PBEsol": 6.23, "rev-vdW-DF2": 6.11}, "binding against two clusters, of 3 and 3 atoms": {"r²SCAN+rVV10": 5.94, "PBEsol": 5.76, "rev-vdW-DF2": 5.54}}, "agreement_on_the_sign": {"heaped less flat, for the whole cluster (positive if flat is lower)": "all 3 methods agree", "binding per atom, against lone adatoms": "all 3 methods agree"}, "structures_in_r²SCAN+rVV10": {"surface_cell_ang": [[12.27, 0.0], [6.14, 10.63]], "flat": {"shape": "planar", "raised_atoms": 0, "distances_between_neighbours_ang": [2.5, 2.5, 2.53, 2.53, 2.56, 2.56, 2.86, 2.86, 2.95], "each_atom's_nearest_in_the_slab_ang": ["C 2.24, C 2.40, C 2.47", "C 2.24, C 2.38, C 2.57", "C 2.24, C 2.40, C 2.47", "C 2.24, C 2.38, C 2.57", "C 2.24, C 2.44", "C 2.24, C 2.44"], "heights_over_the_clean_slab's_highest_atom_but_H_ang": [1.92, 1.95, 1.92, 1.95, 2.25, 2.25], "largest_move_of_a_slab_atom_but_H_ang": 0.28, "bader_charge_e": 3.02, "atoms'_Hirshfeld_moments_muB": [0.3, 0.4, 0.3, 0.4, 0.2, 0.2], "moment_of_the_cell_muB": 1.8, "work_function_eV": 3.8, "binding_within_the_cluster_lifted_off_and_frozen_eV": 22.12, "binding_of_that_frozen_cluster_to_the_slab_eV": 6.33, "distance_to_its_periodic_image_ang": 5.4, "atoms_from_its_middle_ang": ["Ta 1.05 1.04 -0.12", "Ta 1.79 -1.41 -0.09", "Ta -1.05 -1.04 -0.12", "Ta -1.79 1.41 -0.09", "Ta -3.48 -0.41 0.21", "Ta 3.48 0.41 0.21"], "nearest_slab_atoms_ang": ["C 3.70 0.71 -1.99", "C -3.70 -0.71 -1.99", "C -1.23 -0.73 -2.33", "C 1.23 0.73 -2.33", "C 2.46 -1.44 -2.24", "C -2.46 1.44 -2.24", "C 1.24 -0.72 -2.30", "C -1.24 0.72 -2.30", "C -2.45 -1.43 -2.03", "C 2.46 1.43 -2.03", "C -3.67 0.71 -1.94", "C 3.68 -0.72 -1.94", "C 0.01 1.45 -2.32", "C -0.01 -1.45 -2.32", "C -2.46 2.86 -2.11", "C 2.46 -2.86 -2.10", "C -4.93 -1.43 -1.91", "C 4.93 1.43 -1.91", "C 0.00 2.86 -2.18", "C 0.00 -2.86 -2.18", "C -2.45 -2.86 -2.03", "C 2.46 2.86 -2.03", "C -1.23 3.57 -2.10", "C 1.23 -3.57 -2.10", "C -4.92 1.43 -1.91", "C 4.92 -1.43 -1.91", "C -1.23 -3.56 -2.08", "C 1.23 3.56 -2.08"]}, "heaped": {"shape": "three-dimensional", "raised_atoms": 2, "distances_between_neighbours_ang": [2.34, 2.57, 2.57, 2.59, 2.59, 2.6, 2.6, 2.79, 2.79, 2.79, 2.79, 2.9], "each_atom's_nearest_in_the_slab_ang": ["C 2.37, C 2.37, C 2.51, C 2.52, C 2.60, C 2.61", "C 2.40, C 2.70", "C 2.37, C 2.37, C 2.51, C 2.52, C 2.60, C 2.61", "C 4.51", "C 2.40, C 2.70", "C 4.51"], "heights_over_the_clean_slab's_highest_atom_but_H_ang": [1.96, 2.27, 1.96, 4.35, 2.28, 4.35], "largest_move_of_a_slab_atom_but_H_ang": 0.13, "bader_charge_e": 1.93, "atoms'_Hirshfeld_moments_muB": [0.0, 0.0, 0.0, 0.0, 0.0, 0.0], "moment_of_the_cell_muB": 0.0, "work_function_eV": 3.23, "binding_within_the_cluster_lifted_off_and_frozen_eV": 27.53, "binding_of_that_frozen_cluster_to_the_slab_eV": 3.98, "distance_to_its_periodic_image_ang": 8.0, "atoms_from_its_middle_ang": ["Ta 1.08 1.84 -0.90", "Ta -1.25 0.73 -0.59", "Ta -1.07 -1.84 -0.90", "Ta -0.59 -1.01 1.49", "Ta 1.25 -0.73 -0.58", "Ta 0.59 1.01 1.49"], "nearest_slab_atoms_ang": ["C -1.24 -0.71 -2.97", "C 1.25 0.71 -2.97", "C 0.00 1.43 -2.97", "C 0.01 -1.43 -2.97", "C -1.24 0.72 -2.99", "C 1.25 -0.72 -2.99", "C -2.47 -1.43 -2.95", "C 2.48 1.43 -2.94", "C 0.00 2.86 -2.94", "C 0.01 -2.86 -2.94", "C 2.47 2.84 -2.86", "C -2.46 -2.84 -2.86", "C 1.23 3.55 -2.86", "C -1.23 -3.56 -2.86", "C -2.47 1.42 -2.90", "C 2.47 -1.43 -2.89", "C -2.46 2.85 -2.85", "C 2.46 -2.85 -2.85", "C -3.69 0.71 -2.86", "C 3.70 -0.71 -2.86"]}}, "lone_adatom": {"binding_against_the_free_atom_eV": {"r²SCAN+rVV10": 1.75}, "in_r²SCAN+rVV10": {"each_atom's_nearest_in_the_slab_ang": ["C 2.39, C 2.39, C 2.39, C 2.39, C 2.39, C 2.39"], "heights_over_the_clean_slab's_highest_atom_but_H_ang": [1.89], "largest_move_of_a_slab_atom_but_H_ang": 0.03, "bader_charge_e": 0.78, "atoms'_Hirshfeld_moments_muB": [3.2], "moment_of_the_cell_muB": 4.1, "work_function_eV": 3.85}}, "free_atom's_unpaired_electrons": {"r²SCAN+rVV10": 3.0, "PBEsol": 3.0, "rev-vdW-DF2": 3.0}, "bulk_metal_cohesive_energy_eV": {"r²SCAN+rVV10": 8.31, "PBEsol": 8.93, "rev-vdW-DF2": 8.26}, "clean_slab_in_r²SCAN+rVV10": {"work_function_eV": 4.27}, "other_runs": "Those of the lone adatom, the clean slab and the other references are in this pair's record of two atoms, and each smaller cluster's in its own.", "notes_on_the_results": {"doubts": ["The program questioned the state or energy of the flat cluster in PBEsol (unconfirmed_state)."]}, "run_times": ["relaxations with a learned potential, and not DFT, 5 runs (56 atoms): 2 to 39 s each on one shared H100.", "search for a cluster's structures on the learned potential PET-MAD-S v1.6.0 (56 atoms): 273 s on 8 vCPUs (AMD EPYC).", "search for a cluster's structures on the learned potential PET-OMat-S v1.0.0 (56 atoms): 210 s on 8 vCPUs (AMD EPYC).", "r²SCAN+rVV10 points of a first look at a cluster, in the DFT code, 10 runs (56 atoms): 118 to 312 s each on 8 vCPUs (AMD EPYC, Intel Xeon).", "r²SCAN+rVV10 points of a first look at a cluster (first steps chosen on PET-MAD-S v1.6.0, corrected to them), in the DFT code, 6 runs (56 atoms): 113 to 591 s each on 8 vCPUs (AMD EPYC, Intel Xeon).", "r²SCAN+rVV10 points of a first look at a cluster (first steps chosen on PET-OMat-S v1.0.0, corrected to them), in the DFT code, 6 runs (56 atoms): 125 to 537 s each on 8 vCPUs (AMD EPYC, Intel Xeon).", "r²SCAN+rVV10 points that relax a cluster (first steps chosen on PET-MAD-S v1.6.0, corrected to them), in the DFT code, 3 runs (56 atoms): 346 to 490 s each on 8 vCPUs (Intel Xeon).", "r²SCAN+rVV10 points that relax a cluster (first steps chosen on PET-OMat-S v1.0.0, corrected to them), in the DFT code (56 atoms): 797 s on 8 vCPUs (Intel Xeon).", "r²SCAN+rVV10 points that relax a cluster, in the DFT code, 4 runs (56 atoms): 82 to 469 s each on 8 vCPUs (AMD EPYC, Intel Xeon).", "r²SCAN+rVV10 points that relax a cluster, with the search for lower states (first steps chosen on PET-MAD-S v1.6.0, corrected to them), in the DFT code (56 atoms): 423 s on 16 vCPUs (AMD EPYC).", "r²SCAN+rVV10 points that relax a cluster, with the search for lower states, in the DFT code, 3 runs (56 atoms): 360 to 1,261 s each on 16 vCPUs (AMD EPYC, Intel Xeon).", "PBEsol points that relax a cluster, with the search for lower states (first steps chosen on PET-MAD-S v1.6.0, corrected to them), in the DFT code (56 atoms): 316 s on 16 vCPUs (AMD EPYC).", "rev-vdW-DF2 points that relax a cluster, with the search for lower states (first steps chosen on PET-MAD-S v1.6.0, corrected to them), in the DFT code (56 atoms): 911 s on 16 vCPUs (Intel Xeon).", "r²SCAN+rVV10 single points of a cluster lifted off its slab, with the search for lower states, in the DFT code, 2 runs (6 atoms): 140 to 1,036 s each on 8 vCPUs (AMD EPYC 9755, Intel Xeon).", "PBEsol points that relax a cluster, with the search for lower states, in the DFT code (56 atoms): 655 s on 16 vCPUs (Intel Xeon).", "rev-vdW-DF2 points that relax a cluster, with the search for lower states, in the DFT code (56 atoms): 287 s on 16 vCPUs (Intel Xeon)."]}